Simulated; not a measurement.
{"material": "P6₃/m Nb₃Te₄(10-10) on R-3m B(01-12)", "family": "metals on semiconductors and insulators", "design": {"substrate": "B", "film": "Nb3Te4", "fit": 1}, "method": "One abrupt interface between two stoichiometric slabs in vacuum, at 0 K, with the film strained to the substrate. Indices are on the axes of each space group's standard setting. Each crystal was relaxed beforehand in r²SCAN+rVV10 in VASP. The learned potential PET-MAD ranked its faces and endings, and with D3 chose the arrangement, and but for magnetic metals and some other magnets set the film's thinning and inner displacements and each slab's far face, which DFT holds as they are. r²SCAN+rVV10 in our DFT code (PAW, 480 eV, dipole correction) relaxed up to 6 Å on each side of the interface, and the same atoms of each slab alone, for up to three pairs of endings. The values are those of the pair with the highest work of separation less the cost of its two cuts, which is the potential's less what the bare slabs gain in DFT. Band edges are those of the unstrained bulk crystals in HSE06, plus any spin–orbit shift from r²SCAN in VASP, lined up by the atoms' potentials in each slab's middle, and followed to the interface along any field there.", "check_against_measurements": {"summary": "The barriers were compared with published measurements on 249 pairs, whatever face was measured and with a pair's two barriers related by its measured gap, and were 0.45 eV off for electrons and 0.53 for holes (root mean square), with the largest misses on wide gaps. Their differences between two substrates under one metal beat predicting none, though for electrons only narrowly without the gaps of over 5 eV, but those between two metals on one substrate didn't: they were 0.44 eV off against 0.38, though 70% of those measured at 0.2 eV or more had the right sign. The works were compared with those of 62 pairs, mostly from liquid drops on ceramics or glass and then raised by 28% (the median by which the solid metals' calculated surface energies exceed their liquids' measured surface tensions), and were 0.76 J/m² too high on average, most of all on nitrides, SiC and diamond, and their differences were worse than predicting none (1.04 against 0.54 J/m²). The dipole is unchecked. Where two metals' barriers were calculated to differ by 0.65 eV or more, the measured difference was typically a third of that, so a ranking of metals is the calculation's, and may not hold in real contacts. The 25 electron barriers that were calculated at 0.6 eV or less, with 1.5 eV or more for holes, were 0.5 eV too low on average. About a fifth of the library was added after this comparison: most of its magnets, ordered alloys and semimetals, every crystal of over 24 atoms, and those with Pr, Nd or a noble gas. Eleven electron barriers with those metals, seven of them Cr's, were then 0.77 eV off, or 0.43 without Cr on BN, which was 2.2 eV too low. Three more were stopped unfinished.", "properties": {"electron barrier": {"bar": "missed, with an error in a change of substrate of 0.63 eV, against a bar of 0.40 and 1.31 for predicting no change", "least_change_taken_as_resolved": "0.65 eV"}, "hole barrier": {"bar": "missed, with an error in a change of substrate of 0.80 eV, against a bar of 0.40 and 1.71 for predicting no change", "least_change_taken_as_resolved": "0.8 eV"}}, "failed": {"a barrier's change between two metals on one substrate": "an error of 0.44 eV, against a bar of 0.40 and 0.38 for predicting no change", "work of separation": "an error in a change of 1.04 J/m², against a bar of 0.45 and 0.54 for predicting no change"}}, "known_limit": "Against measurements of liquid metals on crystals with a gap, this method's works of separation did worse than predicting no change. They are those of ideal, clean faces, and can be many times the measured ones, above all on diamond, SiC and nitrides. Our DFT code often warns that a k-mesh, which is shifted off Γ, lacks the crystal's symmetry. For 107 bulk crystals with that warning, the HSE06 gaps were within 0.1 eV of VASP's. Its effect on the slabs is untested.", "warnings": ["Nothing tests how far the two crystals would react in time, or whether this interface could be grown. Other faces, endings or oxygen contents can give very different values."], "substrate": {"formula": "B", "space_group": "R-3m", "lattice_lengths_A": [4.896, 4.896, 12.508], "face": "(01-12)", "cells_in_the_ending": 1, "outer_planes_before_relaxing": "B, B₂ at 0.4 Å, B₂ at 1.0 Å, B₂ at 1.6 Å", "hse06_gap_eV": 2.05, "r2scan_rvv10_gap_without_spin_orbit_coupling_eV": 1.59, "spin_orbit_coupling_included": false, "bare_ionisation_energy_eV": 5.42, "bare_electron_affinity_eV": 3.37}, "film": {"formula": "Nb3Te4", "space_group": "P6_3/m", "lattice_lengths_A": [10.752, 10.752, 3.648], "face": "(10-10)", "cells_in_the_ending": 1, "outer_planes_before_relaxing": "Nb, Te at 0.3 Å, Te at 1.5 Å, Nb at 1.9 Å", "on_the_relaxed_bare_face": "each element's outermost atom lies at a depth of 0.0 Å for Nb and 0.0 Å for Te", "note": "The lattice lengths are the unstrained crystal's, and the bare levels the strained film's.", "bare_work_function_eV": 3.55}, "fit": "2 cells of Nb₃Te₄(10-10) on 3 of B(01-12), with [0001] along [20-2-1], in 74.0 Å² and 236 atoms; the film is strained by −1.2% and −4.5% in the plane and +2.8% along its normal", "values": {"electron_barrier_eV": 1.07, "hole_barrier_eV": 0.98, "work_of_separation_J_per_m2": 1.83, "shortest_distance_across_A": 2.23, "interface_dipole_eV": -0.89}, "standard_errors": {}, "definitions": {"electron_barrier_eV": "The substrate's conduction edge less the Fermi level.", "hole_barrier_eV": "The Fermi level less the substrate's valence edge.", "work_of_separation_J_per_m2": "The energy to part the interface into two relaxed slabs, with the film still strained.", "shortest_distance_across_A": "The shortest distance between an atom of the substrate and one of the film.", "interface_dipole_eV": "How far joining raises the film's levels against the substrate's, from where a common vacuum level puts them."}, "search": ["the learned potential PET-MAD, with D3's dispersion, relaxed 32 placings of 2 pairs of endings, and has a work of separation of 2.24 J/m² for this one", "B ends, before relaxing and in one cell of its face, in B, B₂ at 0.4 Å, B₂ at 1.0 Å, B₂ at 1.6 Å", "Nb₃Te₄ ends, before relaxing and in one cell of its face, in Nb, Te at 0.3 Å, Te at 1.5 Å, Nb at 1.9 Å"], "other_endings": ["in the same DFT with Nb₃Te₄ ending in Te, Te₂ at 0.6 Å, Nb at 1.1 Å, Nb₂ at 2.1 Å, which ranks 0.75 J/m² behind: electron barrier 1.44 eV, hole barrier 0.61 eV, dipole −0.21 eV and work of separation 1.09 J/m², with a bare work function of 4.60 eV for Nb₃Te₄ and Te–B nearest across (its joined cell's furthest atom, of Te, moved 0.49 Å)"], "bonding": "shortest distance across 2.23 Å (Nb–B, the film's atom first); contacts within 1.17 times their covalent radii and 0.7 Å of both atoms' shortest: Nb–B 14.9 per nm² at 2.23–2.89 Å, Te–B 2.7 per nm² at 2.25–2.35 Å", "structure": {"cell_A": [[4.896, 5.037, 0.0], [-9.792, 5.037, 0.0], [0.0, 0.0, 50.4]], "symbols": "B B B B B B B B B B B B B B B B B B B B B B B B B B B B B B B B B B B B B B B B B B B B B B B B B B B B B B B B B B B B B B B B B B B B B B B B B B B B B B B B B B B B B B B B B B B B B B B B B B B B B B B B B B B B B B B B B B B B B B B B B B B B B B B B B B B B B B B B B B B B B B B B B B B B B B B B B B B B B B B B B B B B B B B B B B B B B B B B B B B B Te Te Te Nb Nb Nb Nb Te Te Te Nb Te Te Nb Te Te Te Nb Nb Nb Nb Te Te Te Nb Te Te Nb Te Te Te Nb Nb Nb Nb Te Te Te Nb Te Te Nb Te Te Te Nb Nb Nb Nb Te Te Te Nb Te Te Nb", "substrate_atoms": 180, "positions_from_the_learned_potential_A": [[-2.45, 7.47, 7.41], [-6.53, 3.79, 7.76], [-3.26, 8.83, 7.76], [-0.88, 7.37, 8.31], [-4.01, 7.36, 8.31], [-2.45, 6.41, 8.75], [-7.34, 4.8, 8.86], [-3.91, 8.87, 9.35], [-5.88, 3.83, 9.35], [-3.31, 7.3, 9.98], [-1.58, 7.31, 9.98], [-2.45, 8.81, 10.36], [-4.9, 4.81, 10.74], [-4.02, 6.32, 11.13], [-0.87, 6.32, 11.13], [-8.35, 4.74, 11.78], [-6.34, 4.74, 11.78], [-4.9, 8.8, 12.23], [-0.0, 7.14, 12.37], [-1.44, 6.17, 12.81], [-3.45, 6.17, 12.81], [-5.77, 4.61, 13.47], [-8.92, 4.61, 13.47], [-0.0, 6.14, 13.85], [-2.45, 7.15, 14.25], [-6.47, 3.64, 14.63], [-3.32, 8.68, 14.63], [-1.0, 7.12, 15.29], [-3.89, 7.12, 15.29], [-2.45, 6.15, 15.73], [-7.34, 4.49, 15.87], [-3.89, 8.55, 16.32], [-5.9, 3.52, 16.32], [-3.32, 6.99, 16.98], [-1.58, 6.99, 16.98], [-2.45, 8.52, 17.35], [-4.9, 4.49, 17.76], [-4.03, 6.02, 18.14], [-0.87, 6.02, 18.14], [-8.35, 4.46, 18.8], [-6.34, 4.46, 18.8], [-4.9, 8.52, 19.24], [-0.0, 6.87, 19.38], [-1.44, 5.9, 19.83], [-3.45, 5.9, 19.82], [-5.77, 4.32, 20.47], [-4.03, 9.35, 20.47], [0.0, 5.83, 20.86], [-2.43, 6.85, 21.26], [-1.59, 8.37, 21.61], [-3.31, 8.35, 21.61], [-0.96, 6.83, 22.29], [-3.88, 6.79, 22.28], [-2.39, 5.84, 22.78], [-7.36, 4.22, 22.83], [-4.0, 8.28, 23.3], [-5.79, 3.32, 23.26], [-3.21, 6.84, 23.89], [-1.54, 6.85, 23.94], [-2.44, 8.24, 24.17], [-7.34, 7.47, 7.41], [3.26, 3.79, 7.76], [1.64, 3.79, 7.76], [-5.78, 7.37, 8.31], [0.88, 2.33, 8.31], [-7.34, 6.41, 8.75], [2.45, 4.8, 8.86], [0.98, 3.83, 9.35], [-5.88, 8.87, 9.35], [1.58, 2.27, 9.98], [-6.48, 7.31, 9.98], [2.45, 3.78, 10.36], [-4.9, 9.85, 10.74], [0.87, 1.28, 11.13], [-5.77, 6.32, 11.13], [1.44, 4.74, 11.78], [3.45, 4.74, 11.78], [0.0, 3.77, 12.23], [-4.9, 7.14, 12.37], [-6.34, 6.17, 12.81], [-8.35, 6.17, 12.81], [4.03, 4.61, 13.47], [0.87, 4.61, 13.47], [-4.9, 6.14, 13.85], [-7.34, 7.15, 14.25], [3.32, 3.64, 14.63], [1.58, 3.64, 14.63], [-5.9, 7.12, 15.29], [1.0, 2.08, 15.29], [-7.34, 6.15, 15.73], [2.45, 4.49, 15.87], [1.0, 3.52, 16.32], [-5.9, 8.55, 16.32], [1.58, 1.95, 16.98], [-6.47, 6.99, 16.98], [2.45, 3.48, 17.35], [-4.9, 9.53, 17.76], [0.87, 0.98, 18.14], [-5.77, 6.02, 18.14], [1.44, 4.46, 18.8], [3.45, 4.46, 18.8], [0.0, 3.49, 19.24], [-4.9, 6.87, 19.38], [-6.33, 5.9, 19.82], [-8.36, 5.9, 19.82], [4.02, 4.32, 20.48], [0.87, 4.33, 20.48], [-4.89, 5.83, 20.87], [-7.35, 6.87, 21.22], [-6.48, 8.38, 21.64], [1.58, 3.33, 21.62], [-5.91, 6.8, 22.26], [1.0, 1.74, 22.23], [-7.36, 5.84, 22.73], [2.44, 4.19, 22.9], [0.9, 3.21, 23.25], [-5.79, 8.27, 23.33], [1.54, 1.68, 23.94], [-6.58, 6.81, 23.83], [2.38, 3.13, 24.33], [-2.45, 2.43, 7.41], [-1.64, 3.79, 7.76], [-3.26, 3.79, 7.76], [-0.88, 2.33, 8.31], [-4.01, 2.33, 8.31], [-2.45, 1.38, 8.75], [-2.45, 4.8, 8.86], [-3.91, 3.83, 9.35], [-0.98, 3.83, 9.35], [-3.31, 2.27, 9.98], [-1.58, 2.27, 9.98], [-2.45, 3.78, 10.36], [-0.0, 4.81, 10.74], [0.87, 6.32, 11.13], [-0.87, 1.28, 11.13], [-3.45, 4.74, 11.78], [-1.44, 4.74, 11.78], [-4.9, 3.77, 12.23], [-0.0, 2.11, 12.37], [-1.44, 1.14, 12.81], [1.44, 6.17, 12.81], [-0.87, 4.61, 13.47], [-4.03, 4.61, 13.47], [-0.0, 1.1, 13.85], [-2.45, 2.11, 14.25], [-1.58, 3.64, 14.63], [-3.32, 3.64, 14.63], [-1.0, 2.08, 15.29], [-3.89, 2.08, 15.29], [2.45, 6.15, 15.73], [-2.45, 4.49, 15.87], [-3.89, 3.52, 16.32], [-1.0, 3.52, 16.32], [-3.32, 1.95, 16.98], [-1.58, 1.95, 16.98], [-2.45, 3.48, 17.35], [-0.0, 4.49, 17.76], [0.87, 6.02, 18.14], [-0.87, 0.98, 18.14], [-3.45, 4.46, 18.8], [-1.44, 4.46, 18.8], [-4.9, 3.49, 19.24], [-0.0, 1.83, 19.38], [-1.44, 0.86, 19.82], [1.44, 5.9, 19.82], [-0.87, 4.31, 20.47], [-4.02, 4.32, 20.47], [-0.0, 0.78, 20.87], [-2.47, 1.8, 21.23], [-1.58, 3.3, 21.58], [-3.3, 3.33, 21.6], [-1.05, 1.73, 22.25], [0.99, 6.83, 22.28], [2.41, 5.85, 22.81], [-2.42, 4.21, 22.81], [-4.0, 3.33, 23.23], [-0.92, 3.21, 23.24], [-3.32, 1.85, 23.98], [-1.6, 1.74, 23.98], [-2.38, 3.3, 24.23], [-5.54, 7.92, 42.99], [0.82, 3.95, 42.69], [-2.0, 6.76, 42.41], [0.65, 6.61, 41.67], [-6.3, 6.2, 40.97], [3.04, 4.18, 40.86], [-1.36, 6.19, 39.69], [1.35, 5.98, 39.1], [-6.56, 3.96, 39.19], [2.29, 2.45, 38.81], [-5.84, 5.74, 37.0], [-1.43, 6.28, 36.71], [-5.65, 8.02, 35.42], [-6.14, 3.52, 35.13], [0.49, 6.73, 33.44], [-5.36, 5.24, 32.93], [1.46, 3.17, 32.83], [-5.65, 8.03, 32.34], [-0.3, 5.05, 31.37], [-5.57, 2.95, 31.2], [2.24, 2.49, 30.23], [-4.87, 7.36, 29.71], [1.95, 5.25, 29.68], [-1.46, 6.3, 29.14], [0.31, 4.53, 27.46], [2.33, 2.66, 27.09], [0.18, 6.7, 25.81], [2.48, 5.05, 25.45], [-7.99, 5.4, 42.99], [-1.63, 1.43, 42.69], [-4.45, 4.25, 42.41], [-1.8, 4.09, 41.67], [-3.85, 8.72, 40.97], [0.59, 1.66, 40.86], [-3.81, 3.67, 39.69], [-1.1, 3.46, 39.1], [-4.12, 6.48, 39.19], [4.73, 4.97, 38.81], [-3.4, 8.26, 37.0], [-3.88, 3.76, 36.71], [-8.1, 5.51, 35.42], [-3.69, 6.04, 35.13], [-1.95, 4.21, 33.44], [-2.91, 7.76, 32.93], [-0.99, 0.65, 32.83], [-8.09, 5.51, 32.34], [-2.75, 2.54, 31.37], [-3.12, 5.47, 31.2], [4.68, 5.02, 30.22], [-7.32, 4.84, 29.71], [-0.49, 2.77, 29.64], [-3.94, 3.76, 29.16], [-2.2, 1.91, 27.6], [-0.1, 0.13, 26.9], [-2.28, 4.3, 26.21], [0.02, 2.52, 25.46]], "relaxed_positions_A": [[-2.45, 7.47, 7.41], [-6.53, 3.79, 7.76], [-3.26, 8.83, 7.76], [-0.88, 7.37, 8.31], [-4.01, 7.36, 8.31], [-2.45, 6.41, 8.75], [-7.34, 4.8, 8.86], [-3.91, 8.87, 9.35], [-5.88, 3.83, 9.35], [-3.31, 7.3, 9.98], [-1.58, 7.31, 9.98], [-2.45, 8.81, 10.36], [-4.9, 4.81, 10.74], [-4.02, 6.32, 11.13], [-0.87, 6.32, 11.13], [-8.35, 4.74, 11.78], [-6.34, 4.74, 11.78], [-4.9, 8.8, 12.23], [0.0, 7.14, 12.37], [-1.44, 6.17, 12.81], [-3.45, 6.17, 12.81], [-5.77, 4.61, 13.47], [-8.92, 4.61, 13.47], [0.0, 6.14, 13.85], [-2.45, 7.15, 14.25], [-6.47, 3.64, 14.63], [-3.32, 8.68, 14.63], [-1.0, 7.12, 15.29], [-3.89, 7.12, 15.29], [-2.45, 6.15, 15.73], [-7.34, 4.49, 15.87], [-3.89, 8.55, 16.32], [-5.9, 3.52, 16.32], [-3.32, 6.99, 16.98], [-1.58, 6.99, 16.98], [-2.45, 8.52, 17.35], [-4.9, 4.49, 17.76], [-4.03, 6.02, 18.14], [-0.87, 6.02, 18.14], [-8.35, 4.46, 18.8], [-6.34, 4.46, 18.8], [-4.9, 8.52, 19.24], [0.0, 6.87, 19.38], [-1.44, 5.89, 19.84], [-3.45, 5.89, 19.84], [-5.77, 4.33, 20.49], [-4.02, 9.37, 20.49], [0.0, 5.86, 20.86], [-2.43, 6.88, 21.29], [-1.58, 8.4, 21.64], [-3.31, 8.39, 21.63], [-0.96, 6.86, 22.31], [-3.89, 6.83, 22.31], [-2.41, 5.88, 22.8], [-7.35, 4.25, 22.87], [-4.0, 8.32, 23.32], [-5.79, 3.35, 23.31], [-3.23, 6.88, 23.93], [-1.61, 6.91, 23.95], [-2.46, 8.25, 24.22], [-7.34, 7.47, 7.41], [3.26, 3.79, 7.76], [1.64, 3.79, 7.76], [-5.78, 7.37, 8.31], [0.88, 2.33, 8.31], [-7.34, 6.41, 8.75], [2.45, 4.8, 8.86], [0.98, 3.83, 9.35], [-5.88, 8.87, 9.35], [1.58, 2.27, 9.98], [-6.48, 7.31, 9.98], [2.45, 3.78, 10.36], [-4.9, 9.85, 10.74], [0.87, 1.28, 11.13], [-5.77, 6.32, 11.13], [1.44, 4.74, 11.78], [3.45, 4.74, 11.78], [0.0, 3.77, 12.23], [-4.9, 7.14, 12.37], [-6.34, 6.17, 12.81], [-8.35, 6.17, 12.81], [4.03, 4.61, 13.47], [0.87, 4.61, 13.47], [-4.9, 6.14, 13.85], [-7.34, 7.15, 14.25], [3.32, 3.64, 14.63], [1.58, 3.64, 14.63], [-5.9, 7.12, 15.29], [1.0, 2.08, 15.29], [-7.34, 6.15, 15.73], [2.45, 4.49, 15.87], [1.0, 3.52, 16.32], [-5.9, 8.55, 16.32], [1.58, 1.95, 16.98], [-6.47, 6.99, 16.98], [2.45, 3.48, 17.35], [-4.9, 9.53, 17.76], [0.87, 0.98, 18.14], [-5.77, 6.02, 18.14], [1.44, 4.46, 18.8], [3.45, 4.46, 18.8], [0.0, 3.49, 19.24], [-4.9, 6.87, 19.38], [-6.34, 5.9, 19.83], [-8.35, 5.89, 19.83], [4.03, 4.33, 20.5], [0.87, 4.34, 20.49], [-4.9, 5.86, 20.87], [-7.35, 6.89, 21.26], [-6.49, 8.42, 21.66], [1.58, 3.37, 21.64], [-5.9, 6.84, 22.29], [0.99, 1.77, 22.25], [-7.38, 5.87, 22.74], [2.41, 4.23, 22.93], [0.9, 3.25, 23.26], [-5.8, 8.33, 23.36], [1.52, 1.71, 23.95], [-6.63, 6.88, 23.85], [2.33, 3.19, 24.35], [-2.45, 2.43, 7.41], [-1.64, 3.79, 7.76], [-3.26, 3.79, 7.76], [-0.88, 2.33, 8.31], [-4.01, 2.33, 8.31], [-2.45, 1.38, 8.75], [-2.45, 4.8, 8.86], [-3.91, 3.83, 9.35], [-0.98, 3.83, 9.35], [-3.31, 2.27, 9.98], [-1.58, 2.27, 9.98], [-2.45, 3.78, 10.36], [-0.0, 4.81, 10.74], [0.87, 6.32, 11.13], [-0.87, 1.28, 11.13], [-3.45, 4.74, 11.78], [-1.44, 4.74, 11.78], [-4.9, 3.77, 12.23], [0.0, 2.11, 12.37], [-1.44, 1.14, 12.81], [1.44, 6.17, 12.81], [-0.87, 4.61, 13.47], [-4.03, 4.61, 13.47], [0.0, 1.1, 13.85], [-2.45, 2.11, 14.25], [-1.58, 3.64, 14.63], [-3.32, 3.64, 14.63], [-1.0, 2.08, 15.29], [-3.89, 2.08, 15.29], [2.45, 6.15, 15.73], [-2.45, 4.49, 15.87], [-3.89, 3.52, 16.32], [-1.0, 3.52, 16.32], [-3.32, 1.95, 16.98], [-1.58, 1.95, 16.98], [-2.45, 3.48, 17.35], [0.0, 4.49, 17.76], [0.87, 6.02, 18.14], [-0.87, 0.98, 18.14], [-3.45, 4.46, 18.8], [-1.44, 4.46, 18.8], [-4.9, 3.49, 19.24], [0.0, 1.83, 19.38], [-1.44, 0.86, 19.84], [1.45, 5.9, 19.84], [-0.87, 4.33, 20.48], [-4.02, 4.33, 20.49], [-0.0, 0.82, 20.87], [-2.47, 1.83, 21.28], [-1.58, 3.34, 21.61], [-3.31, 3.37, 21.64], [-1.03, 1.77, 22.29], [1.0, 6.87, 22.34], [2.42, 5.89, 22.84], [-2.42, 4.24, 22.86], [-3.97, 3.35, 23.3], [-0.92, 3.25, 23.28], [-3.29, 1.87, 24.03], [-1.57, 1.77, 24.03], [-2.37, 3.32, 24.28], [-5.49, 7.98, 43.09], [0.87, 4.02, 42.79], [-1.95, 6.83, 42.51], [0.7, 6.68, 41.77], [-6.25, 6.26, 41.07], [3.08, 4.25, 40.96], [-1.32, 6.25, 39.79], [1.39, 6.04, 39.2], [-6.52, 4.02, 39.29], [2.33, 2.51, 38.92], [-5.8, 5.8, 37.1], [-1.38, 6.34, 36.81], [-5.61, 8.09, 35.52], [-6.09, 3.58, 35.23], [0.54, 6.79, 33.54], [-5.31, 5.3, 33.03], [1.51, 3.23, 32.93], [-5.6, 8.09, 32.44], [-0.25, 5.12, 31.47], [-5.52, 3.01, 31.3], [2.32, 2.53, 30.35], [-4.79, 7.38, 29.84], [2.02, 5.31, 29.79], [-1.39, 6.33, 29.24], [0.32, 4.55, 27.56], [2.36, 2.7, 27.25], [0.35, 6.78, 26.02], [2.55, 5.02, 25.6], [-7.94, 5.46, 43.09], [-1.58, 1.5, 42.79], [-4.4, 4.31, 42.51], [-1.75, 4.16, 41.77], [-3.8, 8.78, 41.07], [0.64, 1.73, 40.96], [-3.76, 3.73, 39.79], [-1.05, 3.53, 39.2], [-4.07, 6.54, 39.29], [4.78, 5.03, 38.92], [-3.35, 8.32, 37.1], [-3.83, 3.82, 36.81], [-8.05, 5.57, 35.52], [-3.65, 6.1, 35.23], [-1.91, 4.27, 33.54], [-2.86, 7.82, 33.03], [-0.94, 0.71, 32.93], [-8.05, 5.57, 32.44], [-2.7, 2.6, 31.47], [-3.07, 5.53, 31.3], [4.76, 5.03, 30.35], [-7.25, 4.86, 29.84], [-0.42, 2.79, 29.77], [-3.87, 3.81, 29.25], [-2.13, 1.98, 27.69], [-0.05, 0.18, 27.05], [-2.18, 4.34, 26.27], [0.06, 2.55, 25.6]], "largest_force_eV_per_A": 0.046}, "run_times": ["structure search with the learned potential PET-MAD and D3 (236 atoms): 541 s on 16 vCPUs (AMD EPYC).", "r²SCAN+rVV10 potentials and edges of a bulk crystal in our DFT code (12 atoms): 4 s on 16 vCPUs (AMD EPYC).", "HSE06 band edges of a bulk crystal in our DFT code (12 atoms): 7 s on 16 vCPUs (Intel Xeon).", "r²SCAN+rVV10 relaxation of a slab in our DFT code, 5 runs (56 to 236 atoms): 95 to 1,486 s each on 16 vCPUs (Intel Xeon).", "r²SCAN+rVV10 single point of a slab in our DFT code, 2 runs (236 atoms): 329 to 389 s each on 60 vCPUs (Intel Xeon).", "r²SCAN+rVV10 single point of a slab in our DFT code, 3 runs (56 to 180 atoms): 54 to 100 s each on 16 vCPUs (AMD EPYC)."]}